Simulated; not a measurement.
{"series": "A film of ZrO₂, 8 cation planes thick, at the polar bulk's lattice, between O-ended RuO₂(100) electrodes", "what_changes": "the film's phase, on a face of the fluorite's cube", "about": "These values are gathered from the members' own records, and the series may have further members that aren't given here. A pair of members is compared in the methods that have both. The methods disagree on it if two put it in opposite orders, each by more than any stated margin, and it's otherwise too close to tell if one is within that margin. Signs are counted likewise. A percentage is null where the mean size is within the margin. Agreement between methods doesn't show that they're right.", "quantities": [{"quantity": "the mean of the two faces' electron barriers, with HSE06's band edges, in eV", "methods_and_checks": ["Each is a shorted, periodic stack at 0 K, relaxed in r²SCAN+rVV10 in VASP from one domain, with interfaces that the learned potential PET-MAD proposed. The other methods are single points on that structure. The electrodes are strained onto the film, by amounts and in cells that can differ between members. An alloy is one ordered arrangement. A stack with an electrode of pure Fe, Co or Ni has collinear spin, and any other has no spin, even if it's magnetic. A barrier is the distance from the Fermi level to the film's band edge, extrapolated to its outermost cations along the straight line of the electrostatic potential at its middle's atoms, whose slope is the field. In a polar (001) fluorite that line is fitted with a tail from each face, which falls to 31% a plane, so its field is the one that the middle would have without the faces' distortions. The values with HSE06's edges are r²SCAN+rVV10's, moved by HSE06's shift of the edge in the film's bulk, so for one bulk their changes are r²SCAN+rVV10's own. These ideal interfaces miss our marks against measured ones, which are rough, oxidised and full of defects. Our 52 barriers with HSE06's edges are a mean of 0.6 eV (28%) off, counting three that we couldn't calculate as wholly wrong, and their changes between electrodes 0.47 eV (94%), with 71% of signs right. In GaN the Fermi level always came out too near the valence band, by up to 1.2 eV. In our own tests, HSE06 in the whole stack differed from its edges alone by a mean of 0.15 eV, and by up to 0.7 (25%). An electrode twice as thick moved two stacks' barriers by up to 0.07 eV (3%), and Quantum ESPRESSO matched VASP's PBEsol barriers to a mean of 0.01 eV (under 1%). Faces of nearly the same energy can have very different barriers, and the search can miss a lower one. Between HfO₂, Hf₀.₅Zr₀.₅O₂ and ZrO₂ on one electrode, beyond the usual shift between those films, 30% of the barriers differed by over 0.25 eV (14% of their mean), and the worst by 2.5 eV, which can reverse the change on switching. So such a difference may come from the face that was found, and not from the film or electrode."], "members": [{"member": "monoclinic (P2₁/c)", "note": "The film is reconstructed at a face, which can move a barrier by several tenths of an eV. It has doubts on spin and a change in the film itself.", "HSE06's edges on r²SCAN+rVV10's line-up": 2.96}, {"member": "tetragonal (P4₂/nmc)", "note": "The film is reconstructed at a face, which can move a barrier by several tenths of an eV. It has doubts on spin and a change in the film itself.", "HSE06's edges on r²SCAN+rVV10's line-up": 3.12}]}, {"quantity": "the mean of the two faces' electron barriers, in eV", "methods_and_checks": ["Each is a shorted, periodic stack at 0 K, relaxed in r²SCAN+rVV10 in VASP from one domain, with interfaces that the learned potential PET-MAD proposed. The other methods are single points on that structure. The electrodes are strained onto the film, by amounts and in cells that can differ between members. An alloy is one ordered arrangement. A stack with an electrode of pure Fe, Co or Ni has collinear spin, and any other has no spin, even if it's magnetic. A barrier is the distance from the Fermi level to the film's band edge, extrapolated to its outermost cations along the straight line of the electrostatic potential at its middle's atoms, whose slope is the field. In a polar (001) fluorite that line is fitted with a tail from each face, which falls to 31% a plane, so its field is the one that the middle would have without the faces' distortions. These ideal interfaces miss our marks against measured ones, which are rough, oxidised and full of defects. Our 52 barriers with HSE06's edges are a mean of 0.6 eV (28%) off, counting three that we couldn't calculate as wholly wrong, and their changes between electrodes 0.47 eV (94%), with 71% of signs right. In GaN the Fermi level always came out too near the valence band, by up to 1.2 eV. In our own tests, HSE06 in the whole stack differed from its edges alone by a mean of 0.15 eV, and by up to 0.7 (25%). An electrode twice as thick moved two stacks' barriers by up to 0.07 eV (3%), and Quantum ESPRESSO matched VASP's PBEsol barriers to a mean of 0.01 eV (under 1%). Faces of nearly the same energy can have very different barriers, and the search can miss a lower one. Between HfO₂, Hf₀.₅Zr₀.₅O₂ and ZrO₂ on one electrode, beyond the usual shift between those films, 30% of the barriers differed by over 0.25 eV (14% of their mean), and the worst by 2.5 eV, which can reverse the change on switching. So such a difference may come from the face that was found, and not from the film or electrode."], "members": [{"member": "monoclinic (P2₁/c)", "note": "The film is reconstructed at a face, which can move a barrier by several tenths of an eV. It has doubts on spin and a change in the film itself.", "r²SCAN+rVV10": 2.57, "PBEsol": 2.15, "LDA": 2.11, "RPBE": 2.27, "TASK": 3.09}, {"member": "tetragonal (P4₂/nmc)", "note": "The film is reconstructed at a face, which can move a barrier by several tenths of an eV. It has doubts on spin and a change in the film itself.", "r²SCAN+rVV10": 2.69, "PBEsol": 2.25, "LDA": 2.2, "RPBE": 2.35, "TASK": 3.14}], "agreement": {"margin": 0.05, "all methods": {"on_each_member's_sign": {"agree": 2, "disagree": 0}, "on_each_pair's_order": {"agree": 0, "disagree": 0, "too_close_to_tell": 1}}, "PBEsol against r²SCAN+rVV10": {"on_each_member's_sign": {"agree": 2, "disagree": 0}, "on_each_pair's_order": {"agree": 1, "disagree": 0}, "mean_difference": -0.43, "mean_absolute_difference_as_percent_of_the_mean_size": 16.3, "mean_absolute_difference_in_changes_between_members_as_percent_of_their_mean_size": 16.7}, "LDA against r²SCAN+rVV10": {"on_each_member's_sign": {"agree": 2, "disagree": 0}, "on_each_pair's_order": {"agree": 1, "disagree": 0}, "mean_difference": -0.475, "mean_absolute_difference_as_percent_of_the_mean_size": 18.1, "mean_absolute_difference_in_changes_between_members_as_percent_of_their_mean_size": 25.0}, "RPBE against r²SCAN+rVV10": {"on_each_member's_sign": {"agree": 2, "disagree": 0}, "on_each_pair's_order": {"agree": 1, "disagree": 0}, "mean_difference": -0.32, "mean_absolute_difference_as_percent_of_the_mean_size": 12.2, "mean_absolute_difference_in_changes_between_members_as_percent_of_their_mean_size": 33.3}, "TASK against r²SCAN+rVV10": {"on_each_member's_sign": {"agree": 2, "disagree": 0}, "on_each_pair's_order": {"agree": 0, "disagree": 0, "too_close_to_tell": 1}, "mean_difference": 0.485, "mean_absolute_difference_as_percent_of_the_mean_size": 18.4, "mean_absolute_difference_in_changes_between_members_as_percent_of_their_mean_size": 58.3}}}]}